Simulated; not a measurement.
{"film": "amorphous In–Zn oxide (In:Zn = 2:1)", "defect": "an oxygen vacancy", "series": "Oxygen vacancies in amorphous In–Zn oxide (In:Zn = 2:1), from site to site", "method": "Plane-wave PAW DFT in our DFT code, at the one k-point (¼, ¼, ¼) and at the film's own fixed lattice. r²SCAN found the structures, with the middle of a smooth cutoff at 330 eV in the searches and then at 540 eV. HSE06, DD-PBE0 and HISS are single points at those structures, at 510 eV. DD-PBE0 has 1/ε∞ = 0.246 of exact exchange, by the film's calculated ε∞, and HISS is a double range-separated hybrid. An even number of electrons was relaxed without spin, and then tested for a lower magnetic state in r²SCAN, but in the hybrids only at saddles with a narrow gap. \"HSE06, relaxed\" is no single point, but has each structure converged again in HSE06. At each charge DFT relaxed starting structures about the site, and for a full shell that stayed there a learned potential proposed more. The lowest form at the site was taken, which needn't be the lowest in the cell. Where hops were searched, it then settled, step by step, into any lower minimum that it reaches with its electrons kept, either over less than 0.2 eV or, if that minimum is no hop away, by a way no higher than its lowest hop. Values are for the settled form unless they say otherwise. A vacancy lies at that O site of the perfect film which is left over when all O are matched to those by the least movement, so it can move while trapped electrons stay on some of the same metals. An ionised one often settles at another site, and its main level then includes that move. Annealing, which wasn't done, would let an ionised one find lower sites and the glass close up further about it, and so raise its levels. A hop moves an O or H by over 1.5 Å to another site, or changes what an H is bonded to. It keeps any trapped electrons at every minimum and saddle on its way, and in r²SCAN has a barrier back of at least 0.15 eV. Its barrier is r²SCAN's highest saddle over the start, with no zero-point energy or correction for images. Where it has several, those within 0.1 eV of that one were tested too, and some lower ones, as where its prefactor is large. Its rate adds the waiting time over any of them that lengthens the wait by a quarter or more in some method. An untested one may still be the slowest. A rate is along that one way, and counts no time in any minimum but the start. A hop's end may fall further. A single hop may be undone, so these aren't the activation energies of diffusion. Climbing-image nudged elastic bands (NEBs) ran towards the likeliest neighbouring minima. A saddle was sought at each hump, and any that converged was relaxed down both sides, until saddles, or NEBs with no hump, joined the two ends, or a few rounds had run. The lowest hops found are given, with each sort of end in turn. Rates are from harmonic transition-state theory with quantum modes and no thermal expansion, times Skodje and Truhlar's tunnelling factor for a parabolic barrier. A prefactor is one saddle's rate divided by exp(−barrier/kT), so it includes the zero-point energy, which the barrier leaves out. Every method's rate has r²SCAN's prefactor, in which any other mode within 15 cm⁻¹ of zero counts as 15. The modes are the whole cell's, at the lower cutoff. Structures and charges are r²SCAN's. In, Ga and Zn count as bonded to O within 2.65, 2.35 and 2.5 Å, and to H within 2.45, 2.2 and 2.25. A bond to O is broken or made if it passes that by 0.15 Å on both sides. Coordinates are in Å from the O, the vacant site, the H or the middle of two H.", "film's_making": "The film is modelled by 8 cubic, periodic and stoichiometric cells of 168 atoms, with no surface and no hydrogen of their own. A learned potential cooled each from a melt, at 30 K/ps from 1,900 to 700 K, at no pressure. Most compositions were cooled more slowly, but those like this one then tend to crystallise. r²SCAN relaxed the cells to zero pressure, though a cube keeps a shear stress of about 1 GPa, and aged them: it put a vacancy (neutral, and +2) or a proton at each O, or a hydride beside each metal atom, relaxed, undid that and relaxed again, and kept any form that was over 0.04 eV lower with no O–O or metal–metal bond. A wider search can still find lower ones. A sputtered or ALD film isn't made so, and its structure may differ.", "known_errors": "At 34 sites r²SCAN's search was repeated with twice the effort and another seed. Of their 50 lowest barriers, 37 stayed within 0.05 eV. The rest moved by a median of 24%, and three several-fold, mostly as the defect began in another form. At the full cutoff and with opposite finite differences, 12 hops' r²SCAN prefactors moved by 0.08 of a decade (root mean square; 20%), but the harmonic approximation itself wasn't tested. Converged again in cells eight times as large, in r²SCAN at the lower cutoff, 61 barriers moved by 0.10 eV (root mean square; 12% of their mean), and most where the defect rearranges the film widely. Nine more had saddles whose filled level lay over r²SCAN's conduction edge or within 0.3 eV of it, and at least four of those ionised. Even with their electrons kept at the defect, the nine fell by 25% on average (17% in HSE06 at those structures), and two by over 75%. At the same structures, 31 r²SCAN barriers differed in VASP by 0.05 eV (root mean square; 6%). Against the RPA at the same structures, 36 barriers of defects with H were on average 12% lower in r²SCAN, and 7 to 8% in HSE06 and DD-PBE0, while HISS's scattered by 12%. For 24 of bare vacancies, the root mean square difference was 5% in HSE06 and DD-PBE0, 10% in r²SCAN and 14% in HISS. ", "lab_check": "We found no measured barrier or rate that is known to be this defect's, so these values are unchecked. Models of films' anneals and transistors' drift that were built on like calculations have missed their tests against measurements.", "cell": {"atoms": "In48 Zn24 O96", "side_Å": 13.01, "film's_density_g/cm³": 6.48}, "site": "cell 6, site 112 (In3), an O that was chosen at random, apart from its cell's others", "charges": [{"charge": "+2", "start": {"vacant_O_site_in_the_perfect_film,_which_isn't_the_chosen_one": {"its_metals_(and_how_many_O_each_has)": "Zn at 2.01 Å (4 O), In at 2.06 Å (4 O), In at 2.15 Å (5 O)", "Bader_charge_e": -1.25, "electron's_potential_energy_over_the_mean_at_O_eV": 0.23}}, "search": "30 relaxations at neighbouring places, 107 NEBs and 126 saddles, after pooling with another search in this cell", "hops": [{"hop": "the vacancy moves", "saddles_on_the_way": 2, "at_the_highest": "a rearrangement on the way", "film's_change": {"furthest_move": "O by 1.74 Å", "move_over_0.5_Å": "4 O, 2 In and 1 Zn", "bonds_broken": "5 In–O and 1 Zn–O", "bonds_made": "1 In–O and 2 Zn–O"}, "saddle": {"its_unstable_mode_moves_most": "In", "moving_O's_metals": "Zn at 1.99 Å (4 O), Zn at 2.05 Å (5 O), In at 2.18 Å (5 O)", "atoms_within_3.5_Å_of_the_moving_O_xyz": "O 0.00 0.00 0.00; Zn -1.61 -1.11 -0.37; Zn 0.24 1.93 -0.65; In 1.19 -1.15 -1.42; In -1.49 1.05 2.20; O -0.71 -1.93 -2.00; O 1.47 2.31 0.96; O -2.47 1.73 0.62; O -1.56 -2.59 1.04; O -1.21 2.09 -2.11; O 1.50 -2.86 -0.12; In 1.52 -2.25 1.91; Zn 2.46 1.24 2.11; O 3.20 -0.21 -1.37; O 2.87 -0.62 1.89", "imaginary_wavenumber_cm⁻¹": 80}, "end": {"metals_about_the_emptied_site": "In2Zn"}, "end_over_the_start_eV": {"r²SCAN": 0.5, "HSE06": 0.57, "DD-PBE0": 0.57, "HISS": 0.76, "HSE06, relaxed": 0.52}, "barrier_eV": {"r²SCAN": 0.72, "HSE06": 0.79, "DD-PBE0": 0.79, "HISS": 0.98, "HSE06, relaxed": 0.78}, "barrier's_range_across_methods": {"eV": 0.26, "percent_of_their_mean": 32}, "zero-point_change_eV": -0.05, "rates": {"100 °C": {"prefactor_THz": 61.0, "log10_of_the_rate_per_second": {"r²SCAN": 4.0, "HSE06": 3.2, "DD-PBE0": 3.1, "HISS": 0.5, "HSE06, relaxed": 3.3}, "range_in_decades": 3.5}, "250 °C": {"prefactor_THz": 50.0, "log10_of_the_rate_per_second": {"r²SCAN": 6.7, "HSE06": 6.1, "DD-PBE0": 6.1, "HISS": 4.2, "HSE06, relaxed": 6.2}, "range_in_decades": 2.5}, "400 °C": {"prefactor_THz": 47.0, "log10_of_the_rate_per_second": {"r²SCAN": 8.3, "HSE06": 7.8, "DD-PBE0": 7.7, "HISS": 6.3, "HSE06, relaxed": 7.9}, "range_in_decades": 1.9}}}, {"hop": "the vacancy moves", "saddles_on_the_way": 1, "film's_change": {"furthest_move": "O by 1.95 Å", "move_over_0.5_Å": "2 O and 2 In", "bonds_broken": "4 In–O", "bonds_made": "2 In–O"}, "saddle": {"its_unstable_mode_moves_most": "O", "moving_O's_metals": "Zn at 1.91 Å (4 O), In at 2.10 Å (5 O)", "atoms_within_3.5_Å_of_the_moving_O_xyz": "O 0.00 0.00 0.00; Zn -0.66 0.49 -1.72; In 1.93 -0.57 0.58; O 1.03 -0.65 2.56; In -1.19 2.48 1.31; O 2.33 -1.47 -1.47; In 0.74 -2.88 -1.01; O 0.80 1.81 -2.59; In -0.20 -2.41 2.20; O 1.52 -2.75 0.91; O 0.07 -0.74 -3.20; O -1.54 2.91 -0.59", "imaginary_wavenumber_cm⁻¹": 107}, "end": {"metals_about_the_emptied_site": "In3Zn"}, "end_over_the_start_eV": {"r²SCAN": 0.34, "HSE06": 0.2, "DD-PBE0": 0.21, "HISS": 0.11, "HSE06, relaxed": 0.19}, "barrier_eV": {"r²SCAN": 0.89, "HSE06": 0.82, "DD-PBE0": 0.83, "HISS": 0.84, "HSE06, relaxed": 0.81}, "barrier's_range_across_methods": {"eV": 0.08, "percent_of_their_mean": 9}, "zero-point_change_eV": 0.0, "rates": {"100 °C": {"prefactor_THz": 13.0, "log10_of_the_rate_per_second": {"r²SCAN": 1.1, "HSE06": 2.0, "DD-PBE0": 1.9, "HISS": 1.7, "HSE06, relaxed": 2.1}, "range_in_decades": 1.0}, "250 °C": {"prefactor_THz": 14.0, "log10_of_the_rate_per_second": {"r²SCAN": 4.6, "HSE06": 5.3, "DD-PBE0": 5.2, "HISS": 5.0, "HSE06, relaxed": 5.3}, "range_in_decades": 0.7}, "400 °C": {"prefactor_THz": 15.0, "log10_of_the_rate_per_second": {"r²SCAN": 6.5, "HSE06": 7.0, "DD-PBE0": 7.0, "HISS": 6.9, "HSE06, relaxed": 7.1}, "range_in_decades": 0.6}}}, {"hop": "the vacancy moves", "saddles_on_the_way": 3, "at_the_highest": "a rearrangement on the way", "film's_change": {"furthest_move": "O by 2.60 Å", "move_over_0.5_Å": "3 O, 2 Zn and 1 In", "bonds_broken": "5 In–O and 2 Zn–O", "bonds_made": "3 In–O and 4 Zn–O"}, "saddle": {"its_unstable_mode_moves_most": "Zn", "moving_O's_metals": "In at 2.07 Å (5 O), In at 2.09 Å (6 O), In at 2.36 Å (6 O)", "atoms_within_3.5_Å_of_the_moving_O_xyz": "O 0.00 0.00 0.00; In -1.07 0.73 -1.61; In -0.30 0.44 2.02; In 0.37 -2.30 0.39; O 0.41 -1.51 2.27; Zn 1.72 2.16 0.09; O 0.79 0.55 -2.69; O 2.41 -1.88 -0.45; O -2.23 2.10 -0.49; O 1.52 1.90 1.93; O -2.48 -0.25 1.95; O -2.26 -0.78 -2.43; In 1.81 -1.55 -2.51; O 0.06 -3.05 -1.66; O 2.84 1.59 -1.26; O -1.70 -3.03 0.44"}, "end": {"metals_about_the_emptied_site": "In3Zn"}, "end_over_the_start_eV": {"r²SCAN": 0.91, "HSE06": 1.15, "DD-PBE0": 1.14, "HISS": 1.54, "HSE06, relaxed": 1.15}, "barrier_eV": {"r²SCAN": 1.3, "HSE06": 1.47, "DD-PBE0": 1.47, "HISS": 1.77, "HSE06, relaxed": 1.46}, "barrier's_range_across_methods": {"eV": 0.47, "percent_of_their_mean": 31}, "notes": ["It has no rates, as the start or the saddle has another imaginary mode, or the saddle none."]}]}, {"charge": "0", "start": {"vacant_O_site_in_the_perfect_film": {"its_metals_(and_how_many_O_each_has)": "In at 2.02 Å (5 O), In at 2.07 Å (5 O), In at 2.07 Å (6 O)", "Bader_charge_e": -1.27, "electron's_potential_energy_over_the_mean_at_O_eV": 0.06}, "trapped_electrons": {"of_the_highest_filled_level": "In with 4 O has 19% (and gains 0.69 e), In with 4 O has 9% (and gains 0.30 e), In with 5 O has 6% (and gains 0.20 e)", "closest_of_those_metals": "In–In at 3.07 Å, against 3.54 in the perfect film"}}, "search": "12 relaxations at neighbouring places, 11 NEBs and 19 saddles", "ionising": "It can give electrons to the conduction band. In r²SCAN the lowest such way found has its top 0.29 eV over the start. That is only an upper bound, and has no rate, since the band lies well over its true edge at this k-point. That way is lower than any hop that was found at this charge, so in r²SCAN it would probably ionise first.", "hops": [{"hop": "the vacancy moves", "saddles_on_the_way": 1, "film's_change": {"furthest_move": "O by 3.11 Å", "move_over_0.5_Å": "1 O", "bonds_broken": "2 In–O and 1 Zn–O", "bonds_made": "2 In–O"}, "saddle": {"its_unstable_mode_moves_most": "O", "moving_O's_metals": "Zn at 2.03 Å (4 O), In at 2.03 Å (4 O), In at 2.08 Å (5 O)", "atoms_within_3.5_Å_of_the_moving_O_xyz": "O 0.00 0.00 0.00; Zn 0.42 -1.86 -0.70; In 0.90 0.62 1.71; In -1.99 -0.27 -0.57; O -0.83 -1.15 -2.15; In 0.02 2.73 -0.81; O 1.52 2.30 0.71; O -2.48 -1.37 1.17; O -1.81 2.48 0.24; O 3.27 0.34 -0.69; O -0.30 0.36 3.35; O 2.48 -0.58 2.27; O 1.87 -2.32 -1.80", "imaginary_wavenumber_cm⁻¹": 109}, "end": {"trapped_electrons": {"of_the_highest_filled_level": "In with 5 O has 18% (and gains 0.62 e), Zn with 3 O has 17% (and gains 0.41 e)", "closest_of_those_metals": "In–Zn at 2.87 Å, against 3.52 in the perfect film"}, "metals_about_the_emptied_site": "In3Zn"}, "end_over_the_start_eV": {"r²SCAN": 0.29, "HSE06": 0.23, "DD-PBE0": 0.23, "HISS": 0.19, "HSE06, relaxed": 0.23}, "barrier_eV": {"r²SCAN": 0.96, "HSE06": 1.08, "DD-PBE0": 1.12, "HISS": 1.39, "HSE06, relaxed": 1.07}, "barrier's_range_across_methods": {"eV": 0.43, "percent_of_their_mean": 38}, "zero-point_change_eV": -0.04, "rates": {"100 °C": {"prefactor_THz": 120.0, "log10_of_the_rate_per_second": {"DD-PBE0": -1.1}}, "250 °C": {"prefactor_THz": 110.0, "log10_of_the_rate_per_second": {"DD-PBE0": 3.2}}, "400 °C": {"prefactor_THz": 110.0, "log10_of_the_rate_per_second": {"DD-PBE0": 5.6}}}, "notes": ["At the saddle, in r²SCAN, HSE06, HISS and relaxed HSE06, the highest filled level lies over the conduction edge or within 0.3 eV of it, so in a larger cell the band may take its electrons."]}]}], "note_on_the_runs": "A run of rough relaxations has up to four, with the time of all and the steps of the longest.", "run_times": ["rough r²SCAN relaxations of a search, in our DFT code, 6 runs (167 atoms): 300 to 551 s each on 4 vCPUs (AMD EPYC).", "rough r²SCAN bands, with their saddles and descents, in our DFT code, 118 runs (167 atoms): 82 to 2,486 s each on 8 vCPUs (AMD EPYC, AMD EPYC 9755, Intel Xeon).", "rough r²SCAN relaxations of a search, in our DFT code, 10 runs (167 atoms): 127 to 380 s each on 8 vCPUs (AMD EPYC).", "a rough r²SCAN saddle and its descents, in our DFT code, 4 runs (167 atoms): 228 to 510 s each on 4 vCPUs (AMD EPYC, AMD EPYC 9755).", "r²SCAN saddle search and single point, in our DFT code, 5 runs (167 atoms): 254 to 410 s each on 8 vCPUs (AMD EPYC, AMD EPYC 9755).", "single points in HSE06, DD-PBE0, HISS, with the search for lower states, in our DFT code, 4 runs (167 atoms): 37 to 38 s each on one H100.", "HSE06 saddle search and single point, in our DFT code, 2 runs (167 atoms): 28 to 38 s each on one H100.", "r²SCAN relaxation and single point, in our DFT code, 4 runs (167 atoms): 160 to 474 s each on 8 vCPUs (AMD EPYC, AMD EPYC 9755).", "HSE06 relaxation and single point, in our DFT code, 2 runs (167 atoms): 22 s each on one H100.", "the whole cell's rough r²SCAN force constants, by finite differences, in our DFT code, 6 runs (167 atoms): 166 to 218 s each on one H100.", "single points in HSE06, DD-PBE0, HISS, with the search for lower states, in our DFT code, 4 runs (167 atoms): 39 to 111 s each on one H200.", "HSE06 saddle search and single point, in our DFT code, 2 runs (167 atoms): 26 to 31 s each on one H200.", "HSE06 relaxation and single point, in our DFT code, 2 runs (167 atoms): 22 to 26 s each on one H200.", "the whole cell's rough r²SCAN force constants, by finite differences, in our DFT code, 4 runs (167 atoms): 170 to 192 s each on one H200.", "single points in r²SCAN, HSE06, DD-PBE0, HISS, with the search for lower states, in our DFT code, 6 runs (167 atoms): 39 to 83 s each on one H100."]}